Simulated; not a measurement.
{"material": "Pm-3m VRh₃(110) on I-42d CuGaS₂(110)", "family": "metals on semiconductors and insulators", "design": {"substrate": "CuGaS2", "film": "VRh3", "fit": 1}, "method": "One abrupt interface between two stoichiometric slabs in vacuum, at 0 K, with the film strained to the substrate. Indices are on the axes of each space group's standard setting. Each crystal was relaxed beforehand in r²SCAN+rVV10 in VASP. The learned potential PET-MAD ranked its faces and endings, and with D3 chose the arrangement, and but for magnetic metals and some other magnets set the film's thinning and inner displacements and each slab's far face, which DFT holds as they are. r²SCAN+rVV10 in our DFT code (PAW, 480 eV, dipole correction) relaxed up to 6 Å on each side of the interface, and the same atoms of each slab alone, for up to three pairs of endings. The values are those of the pair with the highest work of separation less the cost of its two cuts, which is the potential's less what the bare slabs gain in DFT. Band edges are those of the unstrained bulk crystals in HSE06, plus any spin–orbit shift from r²SCAN in VASP, lined up by the atoms' potentials in each slab's middle, and followed to the interface along any field there.", "check_against_measurements": {"summary": "The barriers were compared with published measurements on 249 pairs, whatever face was measured and with a pair's two barriers related by its measured gap, and were 0.45 eV off for electrons and 0.53 for holes (root mean square), with the largest misses on wide gaps. Their differences between two substrates under one metal beat predicting none, though for electrons only narrowly without the gaps of over 5 eV, but those between two metals on one substrate didn't: they were 0.44 eV off against 0.38, though 70% of those measured at 0.2 eV or more had the right sign. The works were compared with those of 62 pairs, mostly from liquid drops on ceramics or glass and then raised by 28% (the median by which the solid metals' calculated surface energies exceed their liquids' measured surface tensions), and were 0.76 J/m² too high on average, most of all on nitrides, SiC and diamond, and their differences were worse than predicting none (1.04 against 0.54 J/m²). The dipole is unchecked. Where two metals' barriers were calculated to differ by 0.65 eV or more, the measured difference was typically a third of that, so a ranking of metals is the calculation's, and may not hold in real contacts. The 25 electron barriers that were calculated at 0.6 eV or less, with 1.5 eV or more for holes, were 0.5 eV too low on average. About a fifth of the library was added after this comparison: most of its magnets, ordered alloys and semimetals, every crystal of over 24 atoms, and those with Pr, Nd or a noble gas. Eleven electron barriers with those metals, seven of them Cr's, were then 0.77 eV off, or 0.43 without Cr on BN, which was 2.2 eV too low. Three more were stopped unfinished.", "properties": {"electron barrier": {"bar": "missed, with an error in a change of substrate of 0.63 eV, against a bar of 0.40 and 1.31 for predicting no change", "least_change_taken_as_resolved": "0.65 eV"}, "hole barrier": {"bar": "missed, with an error in a change of substrate of 0.80 eV, against a bar of 0.40 and 1.71 for predicting no change", "least_change_taken_as_resolved": "0.8 eV"}}, "failed": {"a barrier's change between two metals on one substrate": "an error of 0.44 eV, against a bar of 0.40 and 0.38 for predicting no change", "work of separation": "an error in a change of 1.04 J/m², against a bar of 0.45 and 0.54 for predicting no change"}}, "known_limit": "Against measurements of liquid metals on crystals with a gap, this method's works of separation did worse than predicting no change. They are those of ideal, clean faces, and can be many times the measured ones, above all on diamond, SiC and nitrides. Our DFT code often warns that a k-mesh, which is shifted off Γ, lacks the crystal's symmetry. For 107 bulk crystals with that warning, the HSE06 gaps were within 0.1 eV of VASP's. Its effect on the slabs is untested.", "warnings": ["Nothing tests how far the two crystals would react in time, or whether this interface could be grown. Other faces, endings or oxygen contents can give very different values."], "caution": "Some of these results are doubtful; see the notes after them.", "substrate": {"formula": "CuGaS2", "space_group": "I-42d", "lattice_lengths_A": [5.306, 5.306, 10.462], "face": "(110)", "cells_in_the_ending": 1, "outer_planes_before_relaxing": "CuGaS₂, CuGaS₂ at 1.9 Å", "on_the_relaxed_bare_face": "each element's outermost atom lies at a depth of 0.0 Å for S, 0.8 Å for Cu and 0.8 Å for Ga", "hse06_gap_eV": 2.18, "r2scan_rvv10_gap_without_spin_orbit_coupling_eV": 1.28, "spin_orbit_coupling_included": true, "bare_ionisation_energy_eV": 6.04, "bare_electron_affinity_eV": 3.85}, "film": {"formula": "VRh3", "space_group": "Pm-3m", "lattice_lengths_A": [3.769, 3.769, 3.769], "face": "(110)", "cells_in_the_ending": 1, "outer_planes_before_relaxing": "Rh, VRh at 1.3 Å, Rh₂ at 2.7 Å (the cut goes through a plane of Rh₂, and leaves it partly filled, with Rh)", "on_the_relaxed_bare_face": "each element's outermost atom lies at a depth of 0.0 Å for Rh and 1.3 Å for V", "note": "The lattice lengths are the unstrained crystal's, and the bare levels the strained film's.", "bare_work_function_eV": 4.2}, "fit": "2 cells of VRh₃(110) on 1 of CuGaS₂(110), with [1-1-1] along [1-11], in 39.2 Å² and 88 atoms; the film is strained by −0.5% and −1.9% in the plane and +0.8% along its normal", "values": {"electron_barrier_eV": 1.15, "hole_barrier_eV": 1.03, "work_of_separation_J_per_m2": 2.95, "shortest_distance_across_A": 2.34, "interface_dipole_eV": -0.8}, "standard_errors": {}, "definitions": {"electron_barrier_eV": "The substrate's conduction edge less the Fermi level.", "hole_barrier_eV": "The Fermi level less the substrate's valence edge.", "work_of_separation_J_per_m2": "The energy to part the interface into two relaxed slabs, with the film still strained.", "shortest_distance_across_A": "The shortest distance between an atom of the substrate and one of the film.", "interface_dipole_eV": "How far joining raises the film's levels against the substrate's, from where a common vacuum level puts them."}, "search": ["the learned potential PET-MAD, with D3's dispersion, relaxed 32 placings of 3 pairs of endings, and has a work of separation of 3.14 J/m² for this one", "CuGaS₂ ends, before relaxing and in one cell of its face, in CuGaS₂, CuGaS₂ at 1.9 Å", "VRh₃ ends, before relaxing and in one cell of its face, in Rh, VRh at 1.3 Å, Rh₂ at 2.7 Å (the cut goes through a plane of Rh₂, and leaves it partly filled, with Rh)"], "other_endings": ["in the same DFT with VRh₃ ending in VRh, Rh₂ at 1.3 Å, VRh at 2.7 Å, which ranks 0.19 J/m² behind: electron barrier 1.00 eV, hole barrier 1.18 eV, dipole −0.53 eV and work of separation 2.59 J/m², with a bare work function of 4.32 eV for VRh₃ and V–S nearest across (its joined cell's furthest atom, of Ga, moved 1.16 Å; less sure, for the start of a reaction or of mixing)", "in the same DFT with VRh₃ ending in Rh₂, VRh at 1.3 Å, Rh₂ at 2.7 Å, which ranks 0.27 J/m² behind: electron barrier 1.12 eV, hole barrier 1.06 eV, dipole −0.65 eV and work of separation 2.53 J/m², with a bare work function of 4.33 eV for VRh₃ and Rh–S nearest across (its joined cell's furthest atom, of Ga, moved 1.23 Å; less sure, for a rearranged joined cell and the start of a reaction or of mixing)"], "bonding": "shortest distance across 2.34 Å (Rh–S, the film's atom first); contacts within 1.17 times their covalent radii and 0.7 Å of both atoms' shortest: Rh–S 10.2 per nm² at 2.34–2.39 Å, V–S 5.1 per nm² at 2.34–2.44 Å, Rh–Ga 12.7 per nm² at 2.48–2.63 Å, Rh–Cu 12.7 per nm² at 2.62–2.76 Å, V–Cu 5.1 per nm² at 2.75–2.79 Å, V–Ga 5.1 per nm² at 2.79–2.81 Å", "structure": {"cell_A": [[6.437, 0.0, 0.0], [-2.065, 6.097, 0.0], [0.0, 0.0, 48.0]], "symbols": "S Cu Ga S S Cu Ga S S Cu Ga S S Cu Ga S S Cu Ga S S Cu Ga S S Cu Ga S S Cu Ga S S Cu Ga S S Cu Ga S S Cu Ga S S Cu Ga S Rh V Rh Rh Rh V Rh Rh Rh V Rh Rh Rh V Rh Rh Rh V Rh Rh Rh V Rh Rh Rh V Rh Rh Rh V Rh Rh Rh V Rh Rh Rh V Rh Rh", "substrate_atoms": 48, "positions_from_the_learned_potential_A": [[-1.05, 5.41, 6.96], [5.07, 3.24, 7.49], [2.93, 0.37, 7.48], [3.25, 2.34, 6.63], [0.09, 2.28, 8.87], [2.35, 2.87, 8.65], [4.31, 6.09, 8.83], [2.2, 5.25, 8.83], [3.26, 2.29, 10.7], [1.14, 6.09, 10.69], [-1.01, 3.06, 10.71], [-1.02, 5.35, 10.72], [2.22, 5.34, 12.58], [0.0, 0.0, 12.59], [2.19, 3.05, 12.59], [0.03, 2.29, 12.59], [-1.0, 5.33, 14.46], [5.4, 3.05, 14.46], [3.22, 0.0, 14.46], [3.25, 2.29, 14.46], [0.03, 2.29, 16.34], [2.19, 3.05, 16.34], [0.0, 0.0, 16.34], [2.22, 5.33, 16.34], [3.25, 2.29, 18.21], [3.22, 0.0, 18.21], [5.4, 3.05, 18.21], [-1.0, 5.34, 18.21], [2.22, 5.34, 20.09], [0.0, 0.0, 20.09], [2.19, 3.05, 20.09], [0.03, 2.29, 20.09], [-1.0, 5.33, 21.96], [5.4, 3.05, 21.96], [3.22, 0.0, 21.96], [3.25, 2.29, 21.97], [0.04, 2.28, 23.78], [2.19, 3.03, 23.87], [0.02, 0.0, 23.87], [2.24, 5.32, 23.83], [3.19, 2.3, 25.8], [3.25, 0.04, 25.76], [5.3, 3.04, 25.58], [-0.94, 5.31, 25.73], [2.56, 5.16, 27.29], [-1.56, 5.71, 28.16], [2.76, 2.65, 28.28], [0.25, 2.08, 27.17], [0.93, 3.95, 41.37], [0.44, 2.0, 40.13], [2.52, 0.5, 40.23], [-1.7, 5.84, 38.92], [0.39, 4.34, 38.87], [2.5, 0.52, 37.62], [0.39, 2.04, 37.55], [0.41, 4.33, 36.22], [-1.71, 5.85, 36.23], [0.39, 2.04, 34.91], [2.51, 0.52, 34.91], [-1.71, 5.85, 33.57], [0.41, 4.33, 33.57], [2.51, 0.51, 32.22], [0.39, 2.03, 32.24], [0.44, 4.32, 30.92], [-1.69, 5.83, 30.91], [0.36, 2.0, 29.64], [2.53, 0.47, 29.58], [0.65, 4.15, 28.32], [5.18, 0.9, 41.37], [2.63, 5.05, 40.13], [4.71, 3.55, 40.23], [2.55, 2.79, 38.92], [4.64, 1.29, 38.87], [4.69, 3.57, 37.62], [2.57, 5.09, 37.55], [4.67, 1.28, 36.22], [2.54, 2.8, 36.23], [2.57, 5.09, 34.91], [4.7, 3.57, 34.91], [2.53, 2.8, 33.58], [4.66, 1.28, 33.56], [4.7, 3.57, 32.22], [2.58, 5.09, 32.27], [4.68, 1.26, 30.89], [2.56, 2.79, 30.93], [2.61, 5.11, 29.63], [4.76, 3.55, 29.6], [4.79, 1.19, 28.26]], "relaxed_positions_A": [[-1.05, 5.41, 6.96], [5.07, 3.24, 7.49], [2.93, 0.37, 7.48], [3.25, 2.34, 6.63], [0.09, 2.28, 8.87], [2.35, 2.87, 8.65], [4.31, 6.09, 8.83], [2.2, 5.25, 8.83], [3.26, 2.29, 10.7], [1.14, 6.09, 10.69], [-1.01, 3.06, 10.71], [-1.02, 5.35, 10.72], [2.22, 5.34, 12.58], [0.0, 0.0, 12.59], [2.19, 3.05, 12.59], [0.03, 2.29, 12.59], [-1.0, 5.33, 14.46], [5.4, 3.05, 14.46], [3.22, 0.0, 14.46], [3.25, 2.29, 14.46], [0.03, 2.29, 16.34], [2.19, 3.05, 16.34], [0.0, 0.0, 16.34], [2.22, 5.33, 16.34], [3.25, 2.29, 18.21], [3.22, 0.0, 18.21], [5.4, 3.05, 18.21], [-1.0, 5.34, 18.21], [2.22, 5.34, 20.09], [0.0, 0.0, 20.09], [2.19, 3.05, 20.09], [0.03, 2.29, 20.09], [-1.0, 5.33, 21.96], [5.4, 3.05, 21.96], [3.22, 0.0, 21.96], [3.25, 2.29, 21.97], [0.04, 2.29, 23.78], [2.19, 3.03, 23.87], [0.02, 0.01, 23.87], [2.24, 5.32, 23.82], [3.19, 2.32, 25.81], [3.26, 0.06, 25.71], [5.3, 3.05, 25.59], [-0.94, 5.32, 25.75], [2.53, 5.16, 27.28], [-1.58, 5.72, 28.12], [2.75, 2.66, 28.32], [0.25, 2.09, 27.18], [0.94, 3.94, 41.36], [0.44, 1.99, 40.13], [2.53, 0.49, 40.22], [-1.7, 5.83, 38.91], [0.4, 4.33, 38.86], [2.51, 0.51, 37.62], [0.39, 2.03, 37.54], [0.42, 4.31, 36.22], [-1.71, 5.84, 36.23], [0.39, 2.03, 34.9], [2.51, 0.5, 34.9], [-1.7, 5.84, 33.56], [0.42, 4.31, 33.57], [2.51, 0.5, 32.21], [0.39, 2.03, 32.22], [0.45, 4.31, 30.89], [-1.69, 5.82, 30.88], [0.36, 1.97, 29.62], [2.52, 0.46, 29.57], [0.62, 4.17, 28.28], [5.19, 0.89, 41.36], [2.63, 5.04, 40.13], [4.71, 3.54, 40.22], [2.55, 2.78, 38.91], [4.65, 1.28, 38.86], [4.7, 3.56, 37.62], [2.58, 5.08, 37.54], [4.67, 1.27, 36.22], [2.54, 2.79, 36.23], [2.58, 5.08, 34.9], [4.7, 3.55, 34.9], [2.54, 2.79, 33.58], [4.67, 1.27, 33.55], [4.7, 3.56, 32.22], [2.58, 5.08, 32.25], [4.68, 1.25, 30.87], [2.57, 2.78, 30.94], [2.63, 5.12, 29.62], [4.76, 3.55, 29.59], [4.75, 1.2, 28.23]], "largest_force_eV_per_A": 0.043}, "notes_on_the_results": {"warnings": ["Alone, the slab of VRh₃ has rearranged, moving an atom of Rh by 1.9 Å. Its bare levels are that slab's, and the work is measured against it."]}, "run_times": ["structure search with the learned potential PET-MAD and D3 (88 atoms): 154 s on 16 vCPUs (AMD EPYC).", "r²SCAN+rVV10 potentials and edges of a bulk crystal in our DFT code (8 atoms): 7 s on 16 vCPUs (AMD EPYC).", "HSE06 band edges of a bulk crystal in our DFT code (8 atoms): 11 s on 16 vCPUs (AMD EPYC).", "r²SCAN+rVV10 relaxation of a slab in our DFT code, 7 runs (40 to 88 atoms): 48 to 541 s each on 16 vCPUs (AMD EPYC, Intel Xeon).", "r²SCAN+rVV10 single point of a slab in our DFT code, 7 runs (40 to 88 atoms): 51 to 380 s each on 16 vCPUs (AMD EPYC, Intel Xeon)."]}